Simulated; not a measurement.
{"series": "Thermal ALD from Ru(Me-amd)2(CO)2 and AlH3(N(CH3)3)", "what_changes": "the film or its face", "about": "These values are gathered from the members' own records, and the series may have further members that aren't given here. A pair of members is compared in the methods that have both. The methods disagree on it if two put it in opposite orders, each by more than any stated margin, and it's otherwise too close to tell if one is within that margin. Signs are counted likewise. A percentage is null where the mean size is within the margin. Agreement between methods doesn't show that they're right.", "quantities": [{"quantity": "the lowest temperature at which one dose of the precursor by itself leaves a C atom a nm² in broken ligands, in K", "methods_and_checks": ["Our own mean-field simulations of thermal ALD on one face of the film, every 25 °C from 50 to 650 °C, with rate constants from plane-wave DFT: rev-vdW-DF2's structures and vibrations, and each functional's single points. Doses are 10 Pa of the precursor for 2 s and 100 Pa of each co-reactant for 10 s. optB88-vdW is close kin to rev-vdW-DF2, and RPBE has no dispersion, which can give a molecule a false barrier to landing. The model has only the film's own surface and buries free carbon only where a quantity says so, so it can miss the decomposition that ends a real window. It assumes that by-products never return, so that an uphill cycle can run, that a dose of Si or B limits itself, and that just one layer of a compound film can react in a cycle, and mixes freely. It also assumes that H and a co-reactant's own species don't crowd the precursor's, though in DFT's layers they do. Many windows rest on that, so a note gives rev-vdW-DF2's value with shared crowding where it differs. Each cycle has its own list of steps, whose choice can change a carbon-bearing precursor's growth hundreds of times, and decide whether there is any. A full layer can jam, since a step's products need their whole size in it, which can give a false lack of growth. Growth can be very sensitive to those sizes: making one residue 7% smaller cut one cycle's a hundredfold, and giving fragments that differ only in H their own sizes, in place of one, moved some onsets by over 200 K, in several functionals alike. Growth counts as the film's where it's near its composition, the precursor doesn't go on depositing with its residues, and no one foreign solid stays favoured, with over one atom a nm² of its foreign elements on the face, through all the doses (in unlimited growth, the precursor's) of the last cycle, or of most of the last ones where they swing. One usually is after some dose, so a real film may be impure. Growth doesn't count as self-limited where a longer dose of the precursor, or of a co-reactant with Al or Zn, was found to raise the deposit steeply, to several layers. All four functionals put every checked deposition from a halide, a carbonyl or RuO4 too far uphill, by about half of its enthalpy's mean size, so a lack of growth, or etching, may be false even where they agree. This model missed our pass mark against published processes (70% of each outcome right, and temperatures within 50 K, better than guessing their median and 75% in order). So did an earlier version, whose cases guided its changes. It ran at its own doses, on flat faces, and is fitted to no case, but wasn't built blind to any. Growth counted, self-limited or not, at any temperature that the paper tried, unless one foreign solid stayed favoured. The figures are rev-vdW-DF2's. Its new cases are too few for a pass. Of 6 processes that grew the metal, it grew it in 3, but all of those are just old cases with one more dose. In 6 that grew an oxide or a nitride, it grew no metal, but nothing else either. For 7 precursors, its temperatures of decomposition were a mean 219 K from the published ones (42% of the absolute temperature; +162 K with its sign), or 120 K (23%; +40 K) if their carbon can become graphite, against 85 K for guessing their median. Many of the published ones are only upper bounds, and one is disputed. On the old cases, which are no test of the changes, it grew the metal in 19 of the 24 that did (RPBE in 4, and rev-vdW-DF2 in 2 if every adsorbate crowds every other), and wrongly in 3 of the 11 that didn't. It was off by 78 K (16%; +58 K) in 18 lowest reported temperatures of growth, against 47 K for guessing, and by 267 K (50%; +255 K) in 8 of decomposition, or 126 K (24%; +37 K) with graphite, against 86 K. Temperatures outside 50 to 650 °C count as those ends, and without graphite 9 of the 15 precursors didn't decompose below 650 °C. Most of the processes that grew the metal burn the ligands of Ru, Rh or Ir, and none confirms the model's growth from a chloride, or of a silicide or an aluminide. The model also missed our pass mark on published processes for Co, Cu, Ni, Pt, W and four nitrides, with no silicide or aluminide among them. They were listed beforehand, but the model was then changed after runs on closely related cycles, and a few weren't calculated. In rev-vdW-DF2 it grew the metal in 13 of 15 that did (7 if every adsorbate crowds every other, and 4 in RPBE), though two of those were only a Cu precursor's own decomposition. The count stayed at 13 until more of nitrogen's steps were added, which made it 14, but that came after these results had been seen, so the gain is no test. It grew the metal in just 2 of 12 more that had been set aside as poorer tests. It grew a conducting nitride in 2 of 10 that did, and only from 450 °C. Of 28 that gave an oxide, another nitride or nothing, it wrongly grew the conductor in 11 (4 with that crowding), and nothing in 14. With O₂ or O₃ as the only co-reactant, all 12 processes of Co, Cu, Ni and W really gave oxides, but it gave the metal in 7. It was off by a mean 122 K (23% of the absolute temperature; +89 K with its sign) in 11 lowest reported temperatures of growth, most of all on the nitrides, against 79 K for guessing their median. In 11 temperatures of decomposition, many only bounds and none on Cu or Ni, it was off by 264 K (51%; +264 K), or 135 K (26%; +84 K) with graphite, against 66 K. Those figures count as 650 °C the 2 that didn't grow below that, and the 7 that didn't decompose (1 with graphite)."], "members": [{"member": "Ru(0001)", "note": "Perhaps lower in rev-vdW-DF2, r²SCAN+rVV10, optB88-vdW and RPBE. As the precursor lands, a ligand already lets go of much of its hold on the metal, so its binding includes that, and its first barriers aren't those of the whole molecule. Whether a search finds such a form is partly chance, and can make similar precursors' binding differ by over 2 eV. The precursor's carbon has no sink in the model's main runs, so any that stays shuts the face, and limits the growth by assumption. A lack of deposition by the precursor alone, or a window's upper end, is therefore no sign that it's stable. In the other limit, if its carbon can also become graphite with no barrier, which may be too easy, the precursor alone first goes on depositing at 175 °C in rev-vdW-DF2. Only bare C atoms and chains become graphite, so any other fragments can jam the face, and delay that by over 100 K.", "rev-vdW-DF2": 323.0, "r²SCAN+rVV10": 323.0, "optB88-vdW": 323.0, "RPBE": 323.0}, {"member": "RuAl(100)", "note": "None up to 923 K in RPBE. Its outcome depends on steps whose tops weren't found. Any metal from the precursor by itself grows at this compound face's rates, though it would soon cover the face, so such growth may be false. As the precursor lands, a ligand already lets go of much of its hold on the metal, so its binding includes that, and its first barriers aren't those of the whole molecule. Whether a search finds such a form is partly chance, and can make similar precursors' binding differ by over 2 eV. The precursor's carbon has no sink in the model's main runs, so any that stays shuts the face, and limits the growth by assumption. A lack of deposition by the precursor alone, or a window's upper end, is therefore no sign that it's stable. In the other limit, if its carbon can also become graphite with no barrier, which may be too easy, the precursor alone first goes on depositing at 400 °C in rev-vdW-DF2. Only bare C atoms and chains become graphite, so any other fragments can jam the face, and delay that by over 100 K.", "rev-vdW-DF2": 523.0, "r²SCAN+rVV10": 573.0, "optB88-vdW": 548.0}, {"member": "RuAl(110)", "note": "Perhaps lower in rev-vdW-DF2, r²SCAN+rVV10, optB88-vdW and RPBE. As the precursor lands, a ligand already lets go of much of its hold on the metal, so its binding includes that, and its first barriers aren't those of the whole molecule. Whether a search finds such a form is partly chance, and can make similar precursors' binding differ by over 2 eV. The precursor's carbon has no sink in the model's main runs, so any that stays shuts the face, and limits the growth by assumption. A lack of deposition by the precursor alone, or a window's upper end, is therefore no sign that it's stable. In the other limit, if its carbon can also become graphite with no barrier, which may be too easy, the precursor alone first goes on depositing at 200 °C in rev-vdW-DF2. Only bare C atoms and chains become graphite, so any other fragments can jam the face, and delay that by over 100 K.", "rev-vdW-DF2": 323.0, "r²SCAN+rVV10": 323.0, "optB88-vdW": 323.0, "RPBE": 323.0}], "agreement": {"margin": 25.0, "all methods but RPBE": {"on_each_member's_sign": {"agree": 3, "disagree": 0}, "on_each_pair's_order": {"agree": 2, "disagree": 0, "too_close_to_tell": 1}}, "all methods": {"on_each_member's_sign": {"agree": 3, "disagree": 0}, "on_each_pair's_order": {"agree": 2, "disagree": 0, "too_close_to_tell": 1}}, "r²SCAN+rVV10 against rev-vdW-DF2": {"on_each_member's_sign": {"agree": 3, "disagree": 0}, "on_each_pair's_order": {"agree": 2, "disagree": 0, "too_close_to_tell": 1}, "mean_difference": 16.7, "mean_absolute_difference_as_percent_of_the_mean_size": 4.3, "mean_absolute_difference_in_changes_between_members_as_percent_of_their_mean_size": 25.0}, "optB88-vdW against rev-vdW-DF2": {"on_each_member's_sign": {"agree": 3, "disagree": 0}, "on_each_pair's_order": {"agree": 2, "disagree": 0, "too_close_to_tell": 1}, "mean_difference": 8.33, "mean_absolute_difference_as_percent_of_the_mean_size": 2.1, "mean_absolute_difference_in_changes_between_members_as_percent_of_their_mean_size": 12.5}, "RPBE against rev-vdW-DF2": {"on_each_member's_sign": {"agree": 2, "disagree": 0}, "on_each_pair's_order": {"agree": 0, "disagree": 0, "too_close_to_tell": 1}, "mean_difference": 0.0, "mean_absolute_difference_as_percent_of_the_mean_size": 0.0, "mean_absolute_difference_in_changes_between_members_as_percent_of_their_mean_size": null}}}, {"quantity": "the lowest temperature at which the precursor by itself goes on depositing if its carbon can also become graphite with no barrier, in K", "methods_and_checks": ["Our own mean-field simulations of thermal ALD on one face of the film, every 25 °C from 50 to 650 °C, with rate constants from plane-wave DFT: rev-vdW-DF2's structures and vibrations, and each functional's single points. Doses are 10 Pa of the precursor for 2 s and 100 Pa of each co-reactant for 10 s. optB88-vdW is close kin to rev-vdW-DF2, and RPBE has no dispersion, which can give a molecule a false barrier to landing. The model has only the film's own surface and buries free carbon only where a quantity says so, so it can miss the decomposition that ends a real window. It assumes that by-products never return, so that an uphill cycle can run, that a dose of Si or B limits itself, and that just one layer of a compound film can react in a cycle, and mixes freely. It also assumes that H and a co-reactant's own species don't crowd the precursor's, though in DFT's layers they do. Many windows rest on that, so a note gives rev-vdW-DF2's value with shared crowding where it differs. Each cycle has its own list of steps, whose choice can change a carbon-bearing precursor's growth hundreds of times, and decide whether there is any. A full layer can jam, since a step's products need their whole size in it, which can give a false lack of growth. Growth can be very sensitive to those sizes: making one residue 7% smaller cut one cycle's a hundredfold, and giving fragments that differ only in H their own sizes, in place of one, moved some onsets by over 200 K, in several functionals alike. Growth counts as the film's where it's near its composition, the precursor doesn't go on depositing with its residues, and no one foreign solid stays favoured, with over one atom a nm² of its foreign elements on the face, through all the doses (in unlimited growth, the precursor's) of the last cycle, or of most of the last ones where they swing. One usually is after some dose, so a real film may be impure. Growth doesn't count as self-limited where a longer dose of the precursor, or of a co-reactant with Al or Zn, was found to raise the deposit steeply, to several layers. All four functionals put every checked deposition from a halide, a carbonyl or RuO4 too far uphill, by about half of its enthalpy's mean size, so a lack of growth, or etching, may be false even where they agree. This model missed our pass mark against published processes (70% of each outcome right, and temperatures within 50 K, better than guessing their median and 75% in order). So did an earlier version, whose cases guided its changes. It ran at its own doses, on flat faces, and is fitted to no case, but wasn't built blind to any. Growth counted, self-limited or not, at any temperature that the paper tried, unless one foreign solid stayed favoured. The figures are rev-vdW-DF2's. Its new cases are too few for a pass. Of 6 processes that grew the metal, it grew it in 3, but all of those are just old cases with one more dose. In 6 that grew an oxide or a nitride, it grew no metal, but nothing else either. For 7 precursors, its temperatures of decomposition were a mean 219 K from the published ones (42% of the absolute temperature; +162 K with its sign), or 120 K (23%; +40 K) if their carbon can become graphite, against 85 K for guessing their median. Many of the published ones are only upper bounds, and one is disputed. On the old cases, which are no test of the changes, it grew the metal in 19 of the 24 that did (RPBE in 4, and rev-vdW-DF2 in 2 if every adsorbate crowds every other), and wrongly in 3 of the 11 that didn't. It was off by 78 K (16%; +58 K) in 18 lowest reported temperatures of growth, against 47 K for guessing, and by 267 K (50%; +255 K) in 8 of decomposition, or 126 K (24%; +37 K) with graphite, against 86 K. Temperatures outside 50 to 650 °C count as those ends, and without graphite 9 of the 15 precursors didn't decompose below 650 °C. Most of the processes that grew the metal burn the ligands of Ru, Rh or Ir, and none confirms the model's growth from a chloride, or of a silicide or an aluminide. The model also missed our pass mark on published processes for Co, Cu, Ni, Pt, W and four nitrides, with no silicide or aluminide among them. They were listed beforehand, but the model was then changed after runs on closely related cycles, and a few weren't calculated. In rev-vdW-DF2 it grew the metal in 13 of 15 that did (7 if every adsorbate crowds every other, and 4 in RPBE), though two of those were only a Cu precursor's own decomposition. The count stayed at 13 until more of nitrogen's steps were added, which made it 14, but that came after these results had been seen, so the gain is no test. It grew the metal in just 2 of 12 more that had been set aside as poorer tests. It grew a conducting nitride in 2 of 10 that did, and only from 450 °C. Of 28 that gave an oxide, another nitride or nothing, it wrongly grew the conductor in 11 (4 with that crowding), and nothing in 14. With O₂ or O₃ as the only co-reactant, all 12 processes of Co, Cu, Ni and W really gave oxides, but it gave the metal in 7. It was off by a mean 122 K (23% of the absolute temperature; +89 K with its sign) in 11 lowest reported temperatures of growth, most of all on the nitrides, against 79 K for guessing their median. In 11 temperatures of decomposition, many only bounds and none on Cu or Ni, it was off by 264 K (51%; +264 K), or 135 K (26%; +84 K) with graphite, against 66 K. Those figures count as 650 °C the 2 that didn't grow below that, and the 7 that didn't decompose (1 with graphite)."], "members": [{"member": "Ru(0001)", "note": "No temperature can be given in RPBE. As the precursor lands, a ligand already lets go of much of its hold on the metal, so its binding includes that, and its first barriers aren't those of the whole molecule. Whether a search finds such a form is partly chance, and can make similar precursors' binding differ by over 2 eV. The precursor's carbon has no sink in the model's main runs, so any that stays shuts the face, and limits the growth by assumption. A lack of deposition by the precursor alone, or a window's upper end, is therefore no sign that it's stable. In the other limit, if its carbon can also become graphite with no barrier, which may be too easy, the precursor alone first goes on depositing at 175 °C in rev-vdW-DF2. Only bare C atoms and chains become graphite, so any other fragments can jam the face, and delay that by over 100 K.", "rev-vdW-DF2": 448.0, "r²SCAN+rVV10": 473.0, "optB88-vdW": 448.0}, {"member": "RuAl(100)", "note": "No temperature can be given in RPBE. Its outcome depends on steps whose tops weren't found. Any metal from the precursor by itself grows at this compound face's rates, though it would soon cover the face, so such growth may be false. As the precursor lands, a ligand already lets go of much of its hold on the metal, so its binding includes that, and its first barriers aren't those of the whole molecule. Whether a search finds such a form is partly chance, and can make similar precursors' binding differ by over 2 eV. The precursor's carbon has no sink in the model's main runs, so any that stays shuts the face, and limits the growth by assumption. A lack of deposition by the precursor alone, or a window's upper end, is therefore no sign that it's stable. In the other limit, if its carbon can also become graphite with no barrier, which may be too easy, the precursor alone first goes on depositing at 400 °C in rev-vdW-DF2. Only bare C atoms and chains become graphite, so any other fragments can jam the face, and delay that by over 100 K.", "rev-vdW-DF2": 673.0, "r²SCAN+rVV10": 723.0, "optB88-vdW": 698.0}, {"member": "RuAl(110)", "note": "No temperature can be given in RPBE. As the precursor lands, a ligand already lets go of much of its hold on the metal, so its binding includes that, and its first barriers aren't those of the whole molecule. Whether a search finds such a form is partly chance, and can make similar precursors' binding differ by over 2 eV. The precursor's carbon has no sink in the model's main runs, so any that stays shuts the face, and limits the growth by assumption. A lack of deposition by the precursor alone, or a window's upper end, is therefore no sign that it's stable. In the other limit, if its carbon can also become graphite with no barrier, which may be too easy, the precursor alone first goes on depositing at 200 °C in rev-vdW-DF2. Only bare C atoms and chains become graphite, so any other fragments can jam the face, and delay that by over 100 K.", "rev-vdW-DF2": 473.0, "r²SCAN+rVV10": 498.0, "optB88-vdW": 473.0}], "agreement": {"margin": 25.0, "all methods": {"on_each_member's_sign": {"agree": 3, "disagree": 0}, "on_each_pair's_order": {"agree": 2, "disagree": 0, "too_close_to_tell": 1}}, "r²SCAN+rVV10 against rev-vdW-DF2": {"on_each_member's_sign": {"agree": 3, "disagree": 0}, "on_each_pair's_order": {"agree": 2, "disagree": 0, "too_close_to_tell": 1}, "mean_difference": 33.3, "mean_absolute_difference_as_percent_of_the_mean_size": 6.3, "mean_absolute_difference_in_changes_between_members_as_percent_of_their_mean_size": 11.1}, "optB88-vdW against rev-vdW-DF2": {"on_each_member's_sign": {"agree": 3, "disagree": 0}, "on_each_pair's_order": {"agree": 2, "disagree": 0, "too_close_to_tell": 1}, "mean_difference": 8.33, "mean_absolute_difference_as_percent_of_the_mean_size": 1.6, "mean_absolute_difference_in_changes_between_members_as_percent_of_their_mean_size": 11.1}}}, {"quantity": "the width of the film's window of self-limited growth up to 400 °C, in K (25 for each temperature in it)", "methods_and_checks": ["Our own mean-field simulations of thermal ALD on one face of the film, every 25 °C from 50 to 650 °C, with rate constants from plane-wave DFT: rev-vdW-DF2's structures and vibrations, and each functional's single points. Doses are 10 Pa of the precursor for 2 s and 100 Pa of each co-reactant for 10 s. optB88-vdW is close kin to rev-vdW-DF2, and RPBE has no dispersion, which can give a molecule a false barrier to landing. The model has only the film's own surface and buries free carbon only where a quantity says so, so it can miss the decomposition that ends a real window. It assumes that by-products never return, so that an uphill cycle can run, that a dose of Si or B limits itself, and that just one layer of a compound film can react in a cycle, and mixes freely. It also assumes that H and a co-reactant's own species don't crowd the precursor's, though in DFT's layers they do. Many windows rest on that, so a note gives rev-vdW-DF2's value with shared crowding where it differs. Each cycle has its own list of steps, whose choice can change a carbon-bearing precursor's growth hundreds of times, and decide whether there is any. A full layer can jam, since a step's products need their whole size in it, which can give a false lack of growth. Growth can be very sensitive to those sizes: making one residue 7% smaller cut one cycle's a hundredfold, and giving fragments that differ only in H their own sizes, in place of one, moved some onsets by over 200 K, in several functionals alike. Growth counts as the film's where it's near its composition, the precursor doesn't go on depositing with its residues, and no one foreign solid stays favoured, with over one atom a nm² of its foreign elements on the face, through all the doses (in unlimited growth, the precursor's) of the last cycle, or of most of the last ones where they swing. One usually is after some dose, so a real film may be impure. Growth doesn't count as self-limited where a longer dose of the precursor, or of a co-reactant with Al or Zn, was found to raise the deposit steeply, to several layers. All four functionals put every checked deposition from a halide, a carbonyl or RuO4 too far uphill, by about half of its enthalpy's mean size, so a lack of growth, or etching, may be false even where they agree. This model missed our pass mark against published processes (70% of each outcome right, and temperatures within 50 K, better than guessing their median and 75% in order). So did an earlier version, whose cases guided its changes. It ran at its own doses, on flat faces, and is fitted to no case, but wasn't built blind to any. Growth counted, self-limited or not, at any temperature that the paper tried, unless one foreign solid stayed favoured. The figures are rev-vdW-DF2's. Its new cases are too few for a pass. Of 6 processes that grew the metal, it grew it in 3, but all of those are just old cases with one more dose. In 6 that grew an oxide or a nitride, it grew no metal, but nothing else either. For 7 precursors, its temperatures of decomposition were a mean 219 K from the published ones (42% of the absolute temperature; +162 K with its sign), or 120 K (23%; +40 K) if their carbon can become graphite, against 85 K for guessing their median. Many of the published ones are only upper bounds, and one is disputed. On the old cases, which are no test of the changes, it grew the metal in 19 of the 24 that did (RPBE in 4, and rev-vdW-DF2 in 2 if every adsorbate crowds every other), and wrongly in 3 of the 11 that didn't. It was off by 78 K (16%; +58 K) in 18 lowest reported temperatures of growth, against 47 K for guessing, and by 267 K (50%; +255 K) in 8 of decomposition, or 126 K (24%; +37 K) with graphite, against 86 K. Temperatures outside 50 to 650 °C count as those ends, and without graphite 9 of the 15 precursors didn't decompose below 650 °C. Most of the processes that grew the metal burn the ligands of Ru, Rh or Ir, and none confirms the model's growth from a chloride, or of a silicide or an aluminide. The model also missed our pass mark on published processes for Co, Cu, Ni, Pt, W and four nitrides, with no silicide or aluminide among them. They were listed beforehand, but the model was then changed after runs on closely related cycles, and a few weren't calculated. In rev-vdW-DF2 it grew the metal in 13 of 15 that did (7 if every adsorbate crowds every other, and 4 in RPBE), though two of those were only a Cu precursor's own decomposition. The count stayed at 13 until more of nitrogen's steps were added, which made it 14, but that came after these results had been seen, so the gain is no test. It grew the metal in just 2 of 12 more that had been set aside as poorer tests. It grew a conducting nitride in 2 of 10 that did, and only from 450 °C. Of 28 that gave an oxide, another nitride or nothing, it wrongly grew the conductor in 11 (4 with that crowding), and nothing in 14. With O₂ or O₃ as the only co-reactant, all 12 processes of Co, Cu, Ni and W really gave oxides, but it gave the metal in 7. It was off by a mean 122 K (23% of the absolute temperature; +89 K with its sign) in 11 lowest reported temperatures of growth, most of all on the nitrides, against 79 K for guessing their median. In 11 temperatures of decomposition, many only bounds and none on Cu or Ni, it was off by 264 K (51%; +264 K), or 135 K (26%; +84 K) with graphite, against 66 K. Those figures count as 650 °C the 2 that didn't grow below that, and the 7 that didn't decompose (1 with graphite)."], "members": [{"member": "Ru(0001)", "note": "As the precursor lands, a ligand already lets go of much of its hold on the metal, so its binding includes that, and its first barriers aren't those of the whole molecule. Whether a search finds such a form is partly chance, and can make similar precursors' binding differ by over 2 eV. The precursor's carbon has no sink in the model's main runs, so any that stays shuts the face, and limits the growth by assumption. A lack of deposition by the precursor alone, or a window's upper end, is therefore no sign that it's stable. In the other limit, if its carbon can also become graphite with no barrier, which may be too easy, the precursor alone first goes on depositing at 175 °C in rev-vdW-DF2. Only bare C atoms and chains become graphite, so any other fragments can jam the face, and delay that by over 100 K.", "rev-vdW-DF2": 0.0, "r²SCAN+rVV10": 0.0, "optB88-vdW": 0.0, "RPBE": 0.0}, {"member": "RuAl(100)", "note": "Its outcome depends on steps whose tops weren't found. Any metal from the precursor by itself grows at this compound face's rates, though it would soon cover the face, so such growth may be false. As the precursor lands, a ligand already lets go of much of its hold on the metal, so its binding includes that, and its first barriers aren't those of the whole molecule. Whether a search finds such a form is partly chance, and can make similar precursors' binding differ by over 2 eV. The precursor's carbon has no sink in the model's main runs, so any that stays shuts the face, and limits the growth by assumption. A lack of deposition by the precursor alone, or a window's upper end, is therefore no sign that it's stable. In the other limit, if its carbon can also become graphite with no barrier, which may be too easy, the precursor alone first goes on depositing at 400 °C in rev-vdW-DF2. Only bare C atoms and chains become graphite, so any other fragments can jam the face, and delay that by over 100 K. No calculated solid limits how fast AlH3 can leave, so that volatility is assumed.", "rev-vdW-DF2": 0.0, "r²SCAN+rVV10": 0.0, "optB88-vdW": 0.0, "RPBE": 0.0}, {"member": "RuAl(110)", "note": "As the precursor lands, a ligand already lets go of much of its hold on the metal, so its binding includes that, and its first barriers aren't those of the whole molecule. Whether a search finds such a form is partly chance, and can make similar precursors' binding differ by over 2 eV. The precursor's carbon has no sink in the model's main runs, so any that stays shuts the face, and limits the growth by assumption. A lack of deposition by the precursor alone, or a window's upper end, is therefore no sign that it's stable. In the other limit, if its carbon can also become graphite with no barrier, which may be too easy, the precursor alone first goes on depositing at 200 °C in rev-vdW-DF2. Only bare C atoms and chains become graphite, so any other fragments can jam the face, and delay that by over 100 K.", "rev-vdW-DF2": 0.0, "r²SCAN+rVV10": 0.0, "optB88-vdW": 0.0, "RPBE": 0.0}], "agreement": {"margin": 25.0, "all methods but RPBE": {"on_each_member's_sign": {"agree": 0, "disagree": 0, "too_close_to_tell": 3}, "on_each_pair's_order": {"agree": 0, "disagree": 0, "too_close_to_tell": 3}}, "all methods": {"on_each_member's_sign": {"agree": 0, "disagree": 0, "too_close_to_tell": 3}, "on_each_pair's_order": {"agree": 0, "disagree": 0, "too_close_to_tell": 3}}, "r²SCAN+rVV10 against rev-vdW-DF2": {"on_each_member's_sign": {"agree": 0, "disagree": 0, "too_close_to_tell": 3}, "on_each_pair's_order": {"agree": 0, "disagree": 0, "too_close_to_tell": 3}, "mean_difference": 0.0, "mean_absolute_difference_as_percent_of_the_mean_size": null, "mean_absolute_difference_in_changes_between_members_as_percent_of_their_mean_size": null}, "optB88-vdW against rev-vdW-DF2": {"on_each_member's_sign": {"agree": 0, "disagree": 0, "too_close_to_tell": 3}, "on_each_pair's_order": {"agree": 0, "disagree": 0, "too_close_to_tell": 3}, "mean_difference": 0.0, "mean_absolute_difference_as_percent_of_the_mean_size": null, "mean_absolute_difference_in_changes_between_members_as_percent_of_their_mean_size": null}, "RPBE against rev-vdW-DF2": {"on_each_member's_sign": {"agree": 0, "disagree": 0, "too_close_to_tell": 3}, "on_each_pair's_order": {"agree": 0, "disagree": 0, "too_close_to_tell": 3}, "mean_difference": 0.0, "mean_absolute_difference_as_percent_of_the_mean_size": null, "mean_absolute_difference_in_changes_between_members_as_percent_of_their_mean_size": null}}}]}